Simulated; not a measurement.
{"formula": "Ba2V2TeO10", "space_group": "Pbca", "property": "band gap", "method": {"name": "HSE06, without phonons or spin–orbit coupling, but for the values that name the coupling", "program": "dft"}, "notes": ["HSE06's band edges were sought on its k-mesh, at points where the ground state's bands lie at or near their edges, and where its own levels pointed to a narrower gap. So a place that symmetry doesn't fix is usually taken from those bands, and is only rough.", "The change that spin–orbit coupling makes to the gap is from HSE06 made self-consistent with it.", "Coordinates of k are in the reciprocal axes of the conventional cell."], "values": {"band_gap_eV": 4.27, "gap_type": "indirect", "valence_top_at": "near k = (0.27, 0, 0.11)", "conduction_bottom_at": "zone-boundary point k = (0, 0.5, 0)", "least_direct_gap_eV": 4.32, "least_direct_gap_at": "near k = (0.1, 0.03, 0.15)", "band_gap_with_spin_orbit_eV": 4.27, "least_direct_gap_with_spin_orbit_eV": 4.31}, "structure": {"cell": {"a": 7.184, "b": 12.254, "c": 9.576}, "sites": [["Ba", "8c", 0.0219, 0.1454, 0.3954], ["V", "8c", 0.2235, 0.101, 0.7601], ["Te", "4a", 0, 0, 0], ["O", "8c", 0.0652, 0.5835, 0.8309], ["O", "8c", 0.0904, 0.1372, 0.9274], ["O", "8c", 0.1214, 0.5591, 0.3423], ["O", "8c", 0.2228, 0.2269, 0.6975], ["O", "8c", 0.2366, 0.5157, 0.6006]], "relaxed_in": "r²SCAN", "starting_structure": "a guess, made by putting other elements into another crystal's structure, and relaxing or resizing it with learned potentials"}, "ground_state": {"method": "r²SCAN", "program": "dft", "energy_above_hull_meV_per_atom": 0, "band_gap_eV": 3.06, "band_gap_with_spin_orbit_eV": 3.06, "magnetic_order": "none"}, "notes_on_the_results": {"on_the_method": {"known_error": "In our tests on 35 oxides of early transition metals to which it gave over 4 eV, HSE06's gap was always wider than the measured one, mostly an edge of absorption, by 1.0 eV on average."}}, "run_times": {"this_property": ["HSE06 single point with band energies, 2 runs (60 atoms, 8 k-points): 61 s (bands at 3 k-points) and 66 s (bands at 6 k-points) on 32 vCPUs (AMD EPYC).", "HSE06+SOC single point with band energies (60 atoms, 8 k-points, bands at 3 k-points): 11 min on 32 vCPUs (AMD EPYC).", "Together these used 6.8 vCPU-hours."]}}